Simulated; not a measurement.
{"series": "Ideal strengths of zinc-blende InP", "what_changes": "the load", "about": "These values are gathered from the members' own records, and the series may have further members that aren't given here. A pair of members is compared in the methods that have both. The methods disagree on it if two put it in opposite orders, each by more than any stated margin, and it's otherwise too close to tell if one is within that margin. Signs are counted likewise. A percentage is null where the mean size is within the margin. Agreement between methods doesn't show that they're right.", "quantities": [{"quantity": "the peak stress, in GPa", "methods_and_checks": [{"for": ["tension along [1 0 0]", "tension along [1 1 0]", "tension along [1 1 1]", "tension along [2 1 0]", "tension along [2 1 1]", "tension along [2 2 1]"], "about": "The ideal strength is the first peak of the true stress against the engineering strain, along a path that keeps the cell's periodicity and the symmetry that the load leaves. It is an upper bound for a crystal with no defects, and real ones usually fail far below it. Each functional followed its own path in VASP 6.6.1 (a patched build), but any value of HSE06's is an estimate from a single point. On the cases calculated so far, the main method missed its check against published measurements, most of them taken from abstracts or at second hand: the limit in tension should be at least the strength of the best whiskers, nanowires and sheets, and was 2.4 times that at the median of 31 axes. But it was over 10% below in 5, mostly fcc metals along [1 1 0], whose measurements are themselves doubtful. Over all, the order was right in 84% of the pairs whose measurements differ by over 30%."}, {"for": ["compression along [1 0 0]", "compression along [1 1 0]", "compression along [1 1 1]", "uniaxial strain normal to (1 0 0)", "uniaxial strain normal to (1 1 0)", "uniaxial strain normal to (1 1 1)", "biaxial tension in (1 0 0)", "biaxial tension in (1 1 0)", "biaxial tension in (1 1 1)", "hydrostatic tension"], "about": "The ideal strength is the first peak of the true stress against the engineering strain, along a path that keeps the cell's periodicity and the symmetry that the load leaves. It is an upper bound for a crystal with no defects, and real ones usually fail far below it. Each functional followed its own path in VASP 6.6.1 (a patched build), but any value of HSE06's is an estimate from a single point. Values of this sort haven't been checked against measurements."}, {"for": ["shear on (0 0 1) along [1 0 0]", "shear on (0 0 1) along [1 1 0]", "shear on (1 1 0) along [0 0 1]", "shear on (1 1 0) along [1 -1 0]", "shear on (1 1 1) along [-1 -1 2]", "shear on (1 1 1) along [1 -1 0]", "shear on (1 1 1) along [1 1 -2]"], "about": "The ideal strength is the first peak of the true stress against the engineering strain, along a path that keeps the cell's periodicity and the symmetry that the load leaves. It is an upper bound for a crystal with no defects, and real ones usually fail far below it. Each functional followed its own path in VASP 6.6.1 (a patched build), but any value of HSE06's is an estimate from a single point. On the cases calculated so far, the main method missed its check against published measurements, most of them taken from abstracts or at second hand: a crystal's lowest limit in shear differed from the stress at an indenter's first pop-in by 38% (1.9 GPa) at the median of 22 crystals, and was the higher in 12, and the order was right in 83% of the pairs whose measurements differ by over 30%."}], "members": [{"member": "tension along [1 0 0]", "r2SCAN": 20.6, "PBEsol": 18.1, "RPBE": 16.2, "HSE06": 22.1}, {"member": "tension along [1 1 0]", "r2SCAN": 11.5, "PBEsol": 10.3, "RPBE": 9.95, "HSE06": 13.0}, {"member": "tension along [1 1 1]", "r2SCAN": 12.6, "PBEsol": 12.5, "RPBE": 9.29, "HSE06": 12.6}, {"member": "tension along [2 1 0]", "note": "HSE06's estimate is rough, since on its coarser k-mesh the same estimate of r²SCAN's own stress is 6% off.", "r2SCAN": 12.5, "PBEsol": 11.3, "RPBE": 10.8, "HSE06": 14.7}, {"member": "tension along [2 1 1]", "r2SCAN": 12.7, "PBEsol": 12.5, "RPBE": 9.59, "HSE06": 13.0}, {"member": "tension along [2 2 1]", "r2SCAN": 12.2, "PBEsol": 11.8, "RPBE": 9.34, "HSE06": 12.7}, {"member": "compression along [1 0 0]", "note": "In r²SCAN there is no peak. The stress hadn't clearly fallen at a strain of 30.0%, where the path was ended. Its highest was 7.3 GPa. In RPBE there is no peak. The stress hadn't clearly fallen at a strain of 30.0%, where the path was ended. Its highest was 6.63 GPa.", "PBEsol": 5.82}, {"member": "compression along [1 1 0]", "note": "In r²SCAN the path becomes unstable at about 12.9% strain and 15.3 GPa, which is 64% of its highest stress, by a long elastic wave that runs along about (0, 0, 1) in x, y and z and moves the atoms along (0, 1, 0). Beyond that the crystal would leave this path. It may fail there, or turn into a less symmetric form that carries more, which wasn't followed. HSE06's estimate is rough, since on its coarser k-mesh the same estimate of r²SCAN's own stress is 19% off.", "r2SCAN": 23.8, "PBEsol": 18.8, "RPBE": 19.3, "HSE06": 26.0}, {"member": "compression along [1 1 1]", "r2SCAN": 18.9, "PBEsol": 15.4, "RPBE": 16.0, "HSE06": 19.5}, {"member": "shear on (0 0 1) along [1 0 0]", "note": "HSE06's estimate is rough, since on its coarser k-mesh the same estimate of r²SCAN's own stress is 8% off.", "r2SCAN": 11.4, "PBEsol": 9.42, "RPBE": 9.43, "HSE06": 12.1}, {"member": "shear on (0 0 1) along [1 1 0]", "r2SCAN": 10.0, "PBEsol": 8.96, "RPBE": 8.19, "HSE06": 10.4}, {"member": "shear on (1 1 0) along [0 0 1]", "r2SCAN": 11.6, "PBEsol": 10.2, "RPBE": 9.81, "HSE06": 12.3}, {"member": "shear on (1 1 0) along [1 -1 0]", "note": "The peak is far out, so a distortion that the path forbids may well set in much earlier.", "r2SCAN": 6.03, "PBEsol": 4.62, "RPBE": 5.32, "HSE06": 6.48}, {"member": "shear on (1 1 1) along [-1 -1 2]", "note": "In r²SCAN the path becomes unstable at about 28.8% strain and 8.66 GPa, which is 95% of its highest stress, by a long elastic wave that runs along about (-0.4, 0, 0.9) in x, y and z and moves the atoms along (0, 1, 0). Beyond that the crystal would leave this path. It may fail there, or turn into a less symmetric form that carries more, which wasn't followed.", "r2SCAN": 9.07, "PBEsol": 7.88, "RPBE": 7.49, "HSE06": 9.38}, {"member": "shear on (1 1 1) along [1 -1 0]", "r2SCAN": 5.41, "PBEsol": 4.65, "RPBE": 4.99, "HSE06": 6.0}, {"member": "shear on (1 1 1) along [1 1 -2]", "r2SCAN": 4.73, "PBEsol": 3.98, "RPBE": 4.41, "HSE06": 5.23}, {"member": "uniaxial strain normal to (1 0 0)", "r2SCAN": 19.4, "PBEsol": 18.1, "RPBE": 15.2, "HSE06": 20.7}, {"member": "uniaxial strain normal to (1 1 0)", "r2SCAN": 13.6, "PBEsol": 13.4, "RPBE": 10.5, "HSE06": 13.9}, {"member": "uniaxial strain normal to (1 1 1)", "r2SCAN": 12.0, "PBEsol": 11.9, "RPBE": 9.02, "HSE06": 12.1}, {"member": "biaxial tension in (1 0 0)", "note": "HSE06's estimate is rough, since on its coarser k-mesh the same estimate of r²SCAN's own stress is 14% off.", "r2SCAN": 11.3, "PBEsol": 8.72, "RPBE": 9.67, "HSE06": 11.9}, {"member": "biaxial tension in (1 1 0)", "r2SCAN": 11.8, "PBEsol": 11.6, "RPBE": 9.0, "HSE06": 12.0}, {"member": "biaxial tension in (1 1 1)", "r2SCAN": 12.1, "PBEsol": 11.8, "RPBE": 9.27, "HSE06": 12.6}, {"member": "hydrostatic tension", "r2SCAN": 10.4, "PBEsol": 10.1, "RPBE": 7.95, "HSE06": 10.7}], "agreement": {"margin": 0.2, "all methods": {"on_each_member's_sign": {"agree": 22, "disagree": 0}, "on_each_pair's_order": {"agree": 175, "disagree": 32, "too_close_to_tell": 24}}, "r2SCAN against PBEsol": {"on_each_member's_sign": {"agree": 22, "disagree": 0}, "on_each_pair's_order": {"agree": 205, "disagree": 7, "too_close_to_tell": 19}, "mean_difference": 1.25, "mean_absolute_difference_as_percent_of_the_mean_size": 11.2, "mean_absolute_difference_in_changes_between_members_as_percent_of_their_mean_size": 28.0}, "RPBE against PBEsol": {"on_each_member's_sign": {"agree": 22, "disagree": 0}, "on_each_pair's_order": {"agree": 178, "disagree": 32, "too_close_to_tell": 21}, "mean_difference": -1.15, "mean_absolute_difference_as_percent_of_the_mean_size": 13.2, "mean_absolute_difference_in_changes_between_members_as_percent_of_their_mean_size": 37.0}, "HSE06 against PBEsol": {"on_each_member's_sign": {"agree": 22, "disagree": 0}, "on_each_pair's_order": {"agree": 193, "disagree": 16, "too_close_to_tell": 22}, "mean_difference": 1.97, "mean_absolute_difference_as_percent_of_the_mean_size": 17.6, "mean_absolute_difference_in_changes_between_members_as_percent_of_their_mean_size": 39.6}}}, {"quantity": "the strain at the peak, in per cent", "methods_and_checks": [{"for": ["tension along [1 0 0]", "tension along [1 1 0]", "tension along [1 1 1]", "tension along [2 1 0]", "tension along [2 1 1]", "tension along [2 2 1]"], "about": "The ideal strength is the first peak of the true stress against the engineering strain, along a path that keeps the cell's periodicity and the symmetry that the load leaves. It is an upper bound for a crystal with no defects, and real ones usually fail far below it. Each functional followed its own path in VASP 6.6.1 (a patched build), but any value of HSE06's is an estimate from a single point. On the cases calculated so far, the main method missed its check against published measurements, most of them taken from abstracts or at second hand: the limit in tension should be at least the strength of the best whiskers, nanowires and sheets, and was 2.4 times that at the median of 31 axes. But it was over 10% below in 5, mostly fcc metals along [1 1 0], whose measurements are themselves doubtful. Over all, the order was right in 84% of the pairs whose measurements differ by over 30%."}, {"for": ["compression along [1 0 0]", "compression along [1 1 0]", "compression along [1 1 1]", "uniaxial strain normal to (1 0 0)", "uniaxial strain normal to (1 1 0)", "uniaxial strain normal to (1 1 1)", "biaxial tension in (1 0 0)", "biaxial tension in (1 1 0)", "biaxial tension in (1 1 1)", "hydrostatic tension"], "about": "The ideal strength is the first peak of the true stress against the engineering strain, along a path that keeps the cell's periodicity and the symmetry that the load leaves. It is an upper bound for a crystal with no defects, and real ones usually fail far below it. Each functional followed its own path in VASP 6.6.1 (a patched build), but any value of HSE06's is an estimate from a single point. Values of this sort haven't been checked against measurements."}, {"for": ["shear on (0 0 1) along [1 0 0]", "shear on (0 0 1) along [1 1 0]", "shear on (1 1 0) along [0 0 1]", "shear on (1 1 0) along [1 -1 0]", "shear on (1 1 1) along [-1 -1 2]", "shear on (1 1 1) along [1 -1 0]", "shear on (1 1 1) along [1 1 -2]"], "about": "The ideal strength is the first peak of the true stress against the engineering strain, along a path that keeps the cell's periodicity and the symmetry that the load leaves. It is an upper bound for a crystal with no defects, and real ones usually fail far below it. Each functional followed its own path in VASP 6.6.1 (a patched build), but any value of HSE06's is an estimate from a single point. On the cases calculated so far, the main method missed its check against published measurements, most of them taken from abstracts or at second hand: a crystal's lowest limit in shear differed from the stress at an indenter's first pop-in by 38% (1.9 GPa) at the median of 22 crystals, and was the higher in 12, and the order was right in 83% of the pairs whose measurements differ by over 30%."}], "members": [{"member": "tension along [1 0 0]", "r2SCAN": 35.0, "PBEsol": 32.5, "RPBE": 35.0}, {"member": "tension along [1 1 0]", "r2SCAN": 24.1, "PBEsol": 20.0, "RPBE": 25.0}, {"member": "tension along [1 1 1]", "r2SCAN": 16.4, "PBEsol": 17.5, "RPBE": 15.0}, {"member": "tension along [2 1 0]", "note": "HSE06's estimate is rough, since on its coarser k-mesh the same estimate of r²SCAN's own stress is 6% off.", "r2SCAN": 25.0, "PBEsol": 21.0, "RPBE": 27.5}, {"member": "tension along [2 1 1]", "r2SCAN": 20.0, "PBEsol": 20.0, "RPBE": 17.5}, {"member": "tension along [2 2 1]", "r2SCAN": 20.0, "PBEsol": 20.0, "RPBE": 17.5}, {"member": "compression along [1 0 0]", "note": "In r²SCAN there is no peak. The stress hadn't clearly fallen at a strain of 30.0%, where the path was ended. Its highest was 7.3 GPa. In RPBE there is no peak. The stress hadn't clearly fallen at a strain of 30.0%, where the path was ended. Its highest was 6.63 GPa.", "PBEsol": 22.0}, {"member": "compression along [1 1 0]", "note": "In r²SCAN the path becomes unstable at about 12.9% strain and 15.3 GPa, which is 64% of its highest stress, by a long elastic wave that runs along about (0, 0, 1) in x, y and z and moves the atoms along (0, 1, 0). Beyond that the crystal would leave this path. It may fail there, or turn into a less symmetric form that carries more, which wasn't followed. HSE06's estimate is rough, since on its coarser k-mesh the same estimate of r²SCAN's own stress is 19% off.", "r2SCAN": 19.0, "PBEsol": 18.0, "RPBE": 18.8}, {"member": "compression along [1 1 1]", "r2SCAN": 23.1, "PBEsol": 21.1, "RPBE": 22.0}, {"member": "shear on (0 0 1) along [1 0 0]", "note": "HSE06's estimate is rough, since on its coarser k-mesh the same estimate of r²SCAN's own stress is 8% off.", "r2SCAN": 29.8, "PBEsol": 28.0, "RPBE": 28.0}, {"member": "shear on (0 0 1) along [1 1 0]", "r2SCAN": 31.5, "PBEsol": 30.2, "RPBE": 29.9}, {"member": "shear on (1 1 0) along [0 0 1]", "r2SCAN": 27.1, "PBEsol": 26.2, "RPBE": 28.9}, {"member": "shear on (1 1 0) along [1 -1 0]", "note": "The peak is far out, so a distortion that the path forbids may well set in much earlier.", "r2SCAN": 49.0, "PBEsol": 35.0, "RPBE": 42.0}, {"member": "shear on (1 1 1) along [-1 -1 2]", "note": "In r²SCAN the path becomes unstable at about 28.8% strain and 8.66 GPa, which is 95% of its highest stress, by a long elastic wave that runs along about (-0.4, 0, 0.9) in x, y and z and moves the atoms along (0, 1, 0). Beyond that the crystal would leave this path. It may fail there, or turn into a less symmetric form that carries more, which wasn't followed.", "r2SCAN": 35.0, "PBEsol": 31.5, "RPBE": 31.5}, {"member": "shear on (1 1 1) along [1 -1 0]", "r2SCAN": 31.5, "PBEsol": 28.0, "RPBE": 33.4}, {"member": "shear on (1 1 1) along [1 1 -2]", "r2SCAN": 38.5, "PBEsol": 31.5, "RPBE": 38.5}, {"member": "uniaxial strain normal to (1 0 0)", "r2SCAN": 39.0, "PBEsol": 39.0, "RPBE": 36.0}, {"member": "uniaxial strain normal to (1 1 0)", "r2SCAN": 24.0, "PBEsol": 24.0, "RPBE": 24.0}, {"member": "uniaxial strain normal to (1 1 1)", "r2SCAN": 15.0, "PBEsol": 16.1, "RPBE": 14.2}, {"member": "biaxial tension in (1 0 0)", "note": "HSE06's estimate is rough, since on its coarser k-mesh the same estimate of r²SCAN's own stress is 14% off.", "r2SCAN": 22.0, "PBEsol": 18.0, "RPBE": 22.0}, {"member": "biaxial tension in (1 1 0)", "r2SCAN": 18.0, "PBEsol": 18.0, "RPBE": 16.0}, {"member": "biaxial tension in (1 1 1)", "r2SCAN": 20.0, "PBEsol": 20.0, "RPBE": 18.0}, {"member": "hydrostatic tension", "r2SCAN": 14.0, "PBEsol": 14.0, "RPBE": 14.0}], "agreement": {"margin": 2.0, "all methods": {"on_each_member's_sign": {"agree": 22, "disagree": 0}, "on_each_pair's_order": {"agree": 168, "disagree": 4, "too_close_to_tell": 59}}, "r2SCAN against PBEsol": {"on_each_member's_sign": {"agree": 22, "disagree": 0}, "on_each_pair's_order": {"agree": 176, "disagree": 1, "too_close_to_tell": 54}, "mean_difference": 2.15, "mean_absolute_difference_as_percent_of_the_mean_size": 9.8, "mean_absolute_difference_in_changes_between_members_as_percent_of_their_mean_size": 41.3}, "RPBE against PBEsol": {"on_each_member's_sign": {"agree": 22, "disagree": 0}, "on_each_pair's_order": {"agree": 168, "disagree": 4, "too_close_to_tell": 59}, "mean_difference": 1.14, "mean_absolute_difference_as_percent_of_the_mean_size": 11.0, "mean_absolute_difference_in_changes_between_members_as_percent_of_their_mean_size": 48.7}}}]}